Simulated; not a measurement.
{"material": "Fm-3m CeO₂(110) on F-43m GaP(110)", "family": "junctions of semiconductors and insulators", "design": {"substrate": "GaP", "film": "CeO2", "fit": 1}, "method": "One abrupt interface between two stoichiometric slabs in vacuum, at 0 K, with the film strained to the substrate. Indices are on the axes of each space group's standard setting. Each crystal was relaxed beforehand in r²SCAN+rVV10 in VASP. The learned potential PET-MAD ranked its faces and endings, and with D3 chose the arrangement, and but for magnetic metals and some other magnets set the film's thinning and inner displacements and each slab's far face, which DFT holds as they are. r²SCAN+rVV10 in our DFT code (PAW, 480 eV, dipole correction) relaxed up to 6 Å on each side of the interface, and the same atoms of each slab alone, for up to three pairs of endings. The values are those of the pair with the highest work of separation less the cost of its two cuts, which is the potential's less what the bare slabs gain in DFT. Band edges are those of the unstrained bulk crystals in HSE06, plus any spin–orbit shift from r²SCAN in VASP, lined up by the atoms' potentials in each slab's middle, and followed to the interface along any field there.", "check_against_measurements": {"summary": "The valence offsets were compared with published measurements on 103 pairs, whatever face was measured, and the conduction offsets on 40, many of them derived from measured gaps. They were 0.91 and 0.93 eV off (root mean square). Half of the valence offsets were within 0.38 eV, but 19 missed by over 1 eV, and the worst by 3.9 eV. Sorted afterwards, those with a face that is said to be made neutral by a partly filled plane, or with a warning of a field, did no better than predicting no change, and those with a gap of over 6 eV were about 1.2 eV off. The work and the dipole are unchecked. About a fifth of the library was added after this comparison: most of its magnets, ordered alloys and semimetals, every crystal of over 24 atoms, and those with Pr, Nd or a noble gas.", "properties": {"valence offset": {"bar": "missed, with a mean error in a change of 0.92 eV, against a bar of 0.35 and 1.76 for predicting no change", "least_change_taken_as_resolved": "0.95 eV"}, "conduction offset": {"bar": "missed, with a mean error in a change of 0.70 eV, against a bar of 0.35 and 1.42 for predicting no change", "least_change_taken_as_resolved": "0.95 eV"}}}, "known_limit": "Our DFT code often warns that a k-mesh, which is shifted off Γ, lacks the crystal's symmetry. For 107 bulk crystals with that warning, the HSE06 gaps were within 0.1 eV of VASP's. Its effect on the slabs is untested.", "warnings": ["Nothing tests whether the two crystals would react, or whether this interface could be grown. Other faces, endings or oxygen contents can give very different values."], "substrate": {"formula": "GaP", "space_group": "F-43m", "lattice_lengths_A": [5.434, 5.434, 5.434], "face": "(110)", "cells_in_the_ending": 1, "outer_planes_before_relaxing": "GaP, GaP at 1.9 Å", "hse06_gap_eV": 2.21, "r2scan_rvv10_gap_without_spin_orbit_coupling_eV": 1.79, "spin_orbit_coupling_included": true, "bare_ionisation_energy_eV": 5.75, "bare_electron_affinity_eV": 3.54}, "film": {"formula": "CeO2", "space_group": "Fm-3m", "lattice_lengths_A": [5.422, 5.422, 5.422], "face": "(110)", "cells_in_the_ending": 1, "outer_planes_before_relaxing": "CeO₂, CeO₂ at 1.9 Å", "note": "The lattice lengths are the unstrained crystal's, and the bare levels the strained film's.", "hse06_gap_eV": 3.48, "r2scan_rvv10_gap_without_spin_orbit_coupling_eV": 2.23, "spin_orbit_coupling_included": true, "bare_ionisation_energy_eV": 6.13, "bare_electron_affinity_eV": 2.65}, "fit": "1 cell of CeO₂(110) on 1 of GaP(110), with [1-10] along [1-10], in 20.9 Å² and 50 atoms; the film is strained by +0.2% and +0.2% in the plane and +0.0% along its normal", "values": {"valence_offset_eV": -2.58, "conduction_offset_eV": -1.32, "work_of_separation_J_per_m2": 1.47, "shortest_distance_across_A": 1.91, "interface_dipole_eV": -2.2, "alignment": "staggered (type II), with the lower conduction edge in CeO₂ and the higher valence edge in GaP"}, "standard_errors": {}, "definitions": {"valence_offset_eV": "The film's valence edge less the substrate's.", "conduction_offset_eV": "The film's conduction edge less the substrate's.", "work_of_separation_J_per_m2": "The energy to part the interface into two relaxed slabs, with the film still strained.", "shortest_distance_across_A": "The shortest distance between an atom of the substrate and one of the film.", "interface_dipole_eV": "How far joining raises the film's levels against the substrate's, from where a common vacuum level puts them."}, "search": ["the learned potential PET-MAD, with D3's dispersion, relaxed 32 placings, and has a work of separation of 1.61 J/m² for this one", "GaP ends, before relaxing and in one cell of its face, in GaP, GaP at 1.9 Å", "CeO₂ ends, before relaxing and in one cell of its face, in CeO₂, CeO₂ at 1.9 Å"], "other_endings": [], "bonding": "shortest distance across 1.91 Å (O–Ga, the film's atom first); contacts within 1.17 times their covalent radii and 0.7 Å of both atoms' shortest: O–Ga 4.8 per nm² at 1.91 Å, Ce–P 4.8 per nm² at 2.91 Å", "structure": {"cell_A": [[3.843, 0.0, 0.0], [0.0, 5.434, 0.0], [0.0, 0.0, 50.4]], "symbols": "Ga P Ga P Ga P Ga P Ga P Ga P Ga P Ga P Ga P Ga P Ce O O Ce O O Ce O O Ce O O Ce O O Ce O O Ce O O Ce O O Ce O O Ce O O", "substrate_atoms": 20, "positions_from_the_learned_potential_A": [[1.92, 2.34, 7.43], [3.84, 1.2, 6.83], [3.84, 0.0, 8.88], [1.92, 4.08, 8.96], [1.92, 2.7, 10.89], [3.84, 1.34, 10.85], [0.0, 0.0, 12.79], [1.92, 4.08, 12.79], [1.92, 2.72, 14.71], [0.0, 1.36, 14.71], [0.0, 0.0, 16.63], [1.92, 4.08, 16.63], [1.92, 2.72, 18.55], [0.0, 1.36, 18.55], [0.0, 0.01, 20.51], [1.92, 4.08, 20.44], [1.92, 2.72, 22.35], [0.0, 1.36, 22.43], [3.84, 5.29, 24.32], [1.92, 4.02, 24.24], [0.01, 4.76, 43.45], [1.93, 3.46, 43.57], [1.92, 0.6, 43.57], [1.92, 2.04, 41.82], [0.0, 0.68, 41.71], [0.0, 3.41, 41.71], [0.0, 4.76, 39.75], [1.92, 3.4, 39.79], [1.92, 0.68, 39.8], [1.92, 2.05, 37.89], [0.0, 0.69, 37.89], [0.0, 3.4, 37.89], [0.0, 4.76, 35.97], [1.92, 3.4, 35.97], [1.92, 0.69, 35.97], [1.92, 2.05, 34.06], [0.0, 0.69, 34.06], [0.0, 3.4, 34.06], [0.0, 4.76, 32.14], [1.92, 3.4, 32.14], [1.92, 0.69, 32.14], [1.92, 2.05, 30.27], [0.0, 0.68, 30.2], [0.0, 3.4, 30.24], [0.0, 4.74, 28.3], [1.92, 3.45, 28.39], [1.92, 0.73, 28.2], [1.93, 2.13, 26.49], [0.0, 0.77, 25.97], [3.84, 3.31, 26.65]], "relaxed_positions_A": [[1.92, 2.34, 7.43], [3.84, 1.2, 6.83], [3.84, 0.0, 8.88], [1.92, 4.08, 8.96], [1.92, 2.7, 10.89], [3.84, 1.34, 10.85], [0.0, 0.0, 12.79], [1.92, 4.08, 12.79], [1.92, 2.72, 14.71], [0.0, 1.36, 14.71], [0.0, 0.0, 16.63], [1.92, 4.08, 16.63], [1.92, 2.72, 18.55], [0.0, 1.36, 18.55], [0.0, 0.01, 20.5], [1.92, 4.08, 20.45], [1.92, 2.71, 22.35], [0.0, 1.35, 22.44], [3.84, 5.31, 24.33], [1.92, 4.02, 24.27], [0.01, 4.77, 43.45], [1.93, 3.48, 43.58], [1.92, 0.62, 43.58], [1.92, 2.06, 41.83], [-0.0, 0.69, 41.71], [0.0, 3.42, 41.71], [0.0, 4.78, 39.75], [1.92, 3.42, 39.8], [1.92, 0.7, 39.8], [1.92, 2.06, 37.9], [0.0, 0.7, 37.9], [0.0, 3.42, 37.9], [0.0, 4.78, 35.98], [1.92, 3.42, 35.98], [1.92, 0.7, 35.98], [1.92, 2.06, 34.06], [0.0, 0.7, 34.06], [0.0, 3.42, 34.06], [0.0, 4.78, 32.15], [1.92, 3.42, 32.15], [1.92, 0.7, 32.15], [1.92, 2.07, 30.25], [0.0, 0.7, 30.21], [0.0, 3.41, 30.25], [0.0, 4.76, 28.3], [1.92, 3.47, 28.41], [1.92, 0.74, 28.23], [1.92, 2.14, 26.49], [0.0, 0.76, 26.03], [3.84, 3.31, 26.67]], "largest_force_eV_per_A": 0.019}, "run_times": ["structure search with the learned potential PET-MAD and D3 (50 atoms): 186 s on 16 vCPUs (AMD EPYC).", "r²SCAN+rVV10 potentials and edges of a bulk crystal in our DFT code (2 atoms): 3 s on 16 vCPUs (AMD EPYC).", "HSE06 band edges of a bulk crystal in our DFT code (2 atoms): 8 s on 16 vCPUs (Intel Xeon).", "r²SCAN+rVV10 potentials and edges of a bulk crystal in our DFT code (3 atoms): 14 s on 16 vCPUs (AMD EPYC).", "HSE06 band edges of a bulk crystal in our DFT code (3 atoms): 74 s on 16 vCPUs (AMD EPYC).", "r²SCAN+rVV10 relaxation of a slab in our DFT code, 2 runs (30 to 50 atoms): 148 to 342 s each on 16 vCPUs (AMD EPYC, Intel Xeon).", "r²SCAN+rVV10 single point of a slab in our DFT code, 2 runs (30 to 50 atoms): 99 to 131 s each on 16 vCPUs (AMD EPYC, Intel Xeon).", "r²SCAN+rVV10 relaxation of a slab in our DFT code (20 atoms): 13 s on 16 vCPUs (AMD EPYC).", "r²SCAN+rVV10 single point of a slab in our DFT code (20 atoms): 15 s on 16 vCPUs (Intel Xeon)."]}